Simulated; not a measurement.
{"formula": "Al2Se3", "space_group": "Imm2", "property": "phonon spectrum", "method": {"name": "harmonic phonons by finite displacements in r²SCAN+rVV10", "program": "The DFT code for the forces and phonopy 4.13 for the dynamical matrices, with our own scripts for the force constants, their interpolation and the sums", "known_error": "In our tests of r²SCAN on insulators without moments, the highest optical frequency at Γ, without any longitudinal shift, was typically 1.3% from the measured one (91 crystals) and the entropy at 298 K 1.2% (62), with nine in ten within about 6 and 4%, but one soft polar mode was 30% too low. Those tests had phonopy's usual interpolation, and not this one, which hasn't been tested against measurement. It's least sure for the softest sound waves, which it can make too stiff or too soft, and so for the displacements, above all in layers, chains or molecules."}, "notes": ["The force constants are from frozen waves at 5 distinct wavevectors, on a superlattice that is at least 7 Å across.", "The LO–TO splitting is from Born charges and ε∞ found by perturbation theory with r²SCAN.", "The optical frequencies at Γ are without the shift of the longitudinal modes.", "On a superlattice under 10 Å across the displacements may be off by 5% or more, since it has few of the long waves on which they rest.", "The sums over the modes are given whether or not the crystal survives to each temperature, and leave out anharmonicity and thermal expansion.", "An instability between the calculated wavevectors could be missed, as could a weak one to a uniform strain.", "The Debye temperature is that of a Debye spectrum with the same mean frequency, and can lie far from the usual one, which rests on the sound waves.", "Wavevectors q are in the reciprocal axes of the conventional cell. After ≡ comes the shortest equivalent one.", "The remaining notes are on the crystal's structure and ground state.", "The gap in r²SCAN+rVV10 is typically 20 to 30% too narrow, by our tests."], "caution": "The crystal's structure or ground state is in some doubt; see the notes after the results.", "values": {"has_imaginary_modes": false, "highest_frequency_cm-1": 448, "optical_frequencies_at_gamma_cm-1": [60, 105, 125, 135, 152, 216, 294, 308, 328, 348, 405, 420], "highest_longitudinal_frequency_at_gamma_cm-1": 445, "frequencies_at_zone_boundary_cm-1": {"q = (0, 0, 1) ≡ (0, 1, 0)": [37, 49, 54, 96, 99, 107, 108, 153, 205, 292, 310, 320, 388, 431, 448], "q = (0, 1/2, 1/2)": [48, 54, 76, 77, 81, 96, 116, 175, 201, 299, 304, 349, 364, 418, 445], "q = (1/2, 0, 1/2)": [61, 77, 102, 105, 116, 129, 135, 202, 204, 313, 317, 347, 364, 385, 410], "q = (1/2, 1/2, 0)": [77, 91, 101, 108, 116, 122, 124, 191, 202, 305, 309, 357, 373, 390, 416]}, "dispersion_cm-1": {"(ζ, 0, 0)": {"ζ = 0": [0, 0, 0, 65, 105, 125, 135, 152, 216, 294, 328, 348, 374, 405, 420], "ζ = 1/4*": [42, 59, 81, 91, 114, 140, 141, 155, 210, 305, 320, 353, 375, 389, 416], "ζ = 1/2*": [76, 89, 100, 106, 118, 119, 131, 192, 201, 304, 309, 360, 370, 391, 415], "ζ = 3/4*": [64, 77, 92, 96, 99, 107, 137, 166, 200, 302, 306, 350, 374, 412, 429], "ζ = 1": [37, 49, 54, 96, 99, 107, 108, 153, 205, 292, 310, 320, 388, 431, 448]}, "(0, ζ, 0)": {"ζ = 0": [0, 0, 0, 60, 105, 125, 135, 152, 217, 294, 308, 328, 369, 420, 445], "ζ = 1/4*": [13, 22, 31, 58, 105, 119, 136, 151, 215, 293, 308, 327, 372, 422, 445], "ζ = 1/2*": [25, 40, 55, 59, 103, 111, 131, 151, 211, 293, 309, 324, 379, 426, 446], "ζ = 3/4*": [34, 51, 51, 82, 100, 108, 119, 152, 207, 292, 310, 321, 385, 429, 447], "ζ = 1": [37, 49, 54, 96, 99, 107, 108, 153, 205, 292, 310, 320, 388, 431, 448]}, "(0, 0, ζ)": {"ζ = 0": [0, 0, 0, 60, 105, 125, 136, 153, 216, 294, 308, 348, 361, 405, 437], "ζ = 1/4*": [37, 39, 49, 58, 98, 113, 120, 167, 211, 296, 306, 350, 364, 407, 440], "ζ = 1/2*": [49, 67, 68, 76, 77, 90, 118, 183, 197, 300, 303, 348, 368, 413, 446], "ζ = 3/4*": [49, 49, 61, 77, 94, 95, 120, 174, 199, 294, 309, 333, 378, 423, 449], "ζ = 1": [37, 49, 54, 96, 99, 107, 108, 153, 205, 292, 310, 320, 388, 431, 448]}}, "density_of_states": {"bin_width_cm-1": 25, "percent_of_modes": [0, 3, 11, 13, 12, 8, 3, 5, 5, 0, 0, 2, 12, 4, 9, 4, 7, 3]}, "mean_frequency_cm-1": 213, "mean_frequency_by_element_cm-1": {"Al": 313, "Se": 146}, "debye_temperature_of_the_mean_frequency_K": 408, "widest_gap_cm-1": 75, "branch_groups": [{"branches": 9, "range_cm-1": [0, 217], "kinetic_energy_percent": {"Se": 87, "Al": 13}}, {"branches": 6, "range_cm-1": [292, 448], "kinetic_energy_percent": {"Al": 81, "Se": 19}}], "zero_point_energy_meV_per_atom": 39.6, "vibrational_free_energy_meV_per_atom": {"50 K": 39, "100 K": 35, "200 K": 17, "298 K": -10, "600 K": -136, "1000 K": -361}, "vibrational_entropy_J_per_K_mol_atoms": {"50 K": 4.0, "100 K": 11.0, "200 K": 22.7, "298 K": 31.2, "600 K": 47.6, "1000 K": 60.1}, "isochoric_heat_capacity_J_per_K_mol_atoms": {"50 K": 7.2, "100 K": 13.4, "200 K": 19.9, "298 K": 22.3, "600 K": 24.2, "1000 K": 24.7}, "isochoric_specific_heat_at_298_K_J_per_g_K": 0.384, "mean_on_site_force_constant_N_per_m": {"Al": 175, "Se": 138}, "rms_displacement_along_one_axis_at_298_K_Å": {"Al": 0.105, "Se": 0.107}, "rms_displacement_along_one_axis_at_0_K_Å": {"Al": 0.053, "Se": 0.045}, "rms_displacement_by_axis_at_298_K_Å": {"Al": {"a": 0.103, "b": 0.103, "c": 0.108}, "Se": {"a": 0.113, "b": 0.104, "c": 0.104}}}, "measured": ["Measured on Al2Se3 (monoclinic, Cc): heat capacity 118 J/(mol K) (298.15 K).", "Measured on Al2Se3 (phase not stated): heat capacity 28.195 cal/(mol K) (298 K).", "Measured on Al2Se3 (phase not stated): standard entropy 37 cal/(mol K) (298 K).", "Measured on Al2Se3 (phase not stated): standard entropy 157 J/(mol K) (298 K).", "Measured on Al2Se3 (phase not stated): standard entropy 157 J/(mol K), or 31.4 J/(K·mol of atoms) (298 K)."], "structure": {"cell": {"a": 3.834, "b": 11.582, "c": 5.579}, "sites": [["Al", "4d", 0, 0.1594, 0], ["Se", "2a", 0, 0, 0.25], ["Se", "4d", 0, 0.337, 0.2312]], "relaxed_in": "r²SCAN+rVV10", "starting_structure": "a guess, made by putting other elements into another crystal's structure, and relaxing or resizing it with learned potentials"}, "ground_state": {"method": "r²SCAN+rVV10", "program": "dft", "energy_above_hull_meV_per_atom": 9, "magnetic_order": "none"}, "notes_on_the_results": {"notes": ["For the interpolation, each force constant, apart from the dipoles' part, which is summed by Ewald's method, is shared among its pair's periodic images, with weights that fall as the seventh power of their distance, and the shares are then adjusted to meet Born and Huang's conditions of rotational invariance and zero stress. That leaves the modes at the superlattice's own wavevectors as they were calculated.", "The zone's boundary is listed only where a wave doubles the cell. The softest mode there has 76% of its kinetic energy on Se and 24% on Al, and moves the atoms mostly along a.", "The dispersion's lines are in the reciprocal axes of the conventional cell, and run from Γ up to the wave that doubles the primitive cell. A point with * is interpolated, which is least sure for the lowest branches, and can make a real mode imaginary, or an imaginary one real. At ζ = 0 the longitudinal modes have their shift for that direction. On a superlattice under 10 Å across, a low mode with * can be off by half or more, as one was in our test of HfVGe.", "The remaining notes are on the crystal's structure and ground state.", "The crystal lies 9 meV per atom above another structure of this formula, one built by analogy with a form of GaCrSe₃, in space group Pnma."]}, "run_times": {"this_property": ["r²SCAN+rVV10 single point, 11 runs (5 atoms, 192 k-points): 36 to 64 s each on 4 vCPUs (Intel Xeon), summing to 9.5 min.", "r²SCAN+rVV10 single point, 31 runs (10 atoms, 96 k-points): 6 to 26 s each on 16 vCPUs, summing to 7.3 min.", "r²SCAN DFPT permittivity and Born charges with their ground state (5 atoms, 128 k-points, further k-points of its own for the field's response): 1.9 min on 4 vCPUs (Intel Xeon).", "phonopy, phonon spectrum and thermal properties from given force constants (5 atoms): 4 s on 4 vCPUs (Intel Xeon).", "phonopy, phonon spectrum and thermal properties from given force constants (5 atoms): 7 s on 1 vCPU (Intel Xeon).", "phonopy, phonon density of states from given force constants (5 atoms): 3 s on 1 vCPU (Intel Xeon).", "phonopy, phonon dispersion from given force constants (5 atoms): 1 s on 1 vCPU (Intel Xeon).", "Together these used 2.7 vCPU-hours."]}}